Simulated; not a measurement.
{"series": "Interstitials at the I1 stacking fault on (0 0 0 1) in wurtzite InN", "what_changes": "the guest", "about": "These values are gathered from the members' own records, and the series may have further members that aren't given here. A pair of members is compared in the methods that have both. The methods disagree on it if two put it in opposite orders, each by more than any stated margin, and it's otherwise too close to tell if one is within that margin. Signs are counted likewise. A percentage is null where the mean size is within the margin. Agreement between methods doesn't show that they're right.", "quantities": [{"quantity": "the segregation energy on the lowest site found in the fault's own layers, in eV", "methods_and_checks": [{"for": ["interstitial H, at a charge of +1", "interstitial Na, at a charge of +1", "interstitial Cu, at a charge of +1"], "about": "Each energy is against a site far from the fault, and is negative where the fault binds the guest. The fault is polar: in r²SCAN an electron's potential energy steps by −0.099 eV across it, as the height rises towards the cation face. So a positive guest lies 0.099 eV higher anywhere above the fault, until free carriers screen the step. Its energies are shifted to count from the crystal on the other side, with the repeated cell's own field taken out. Every method takes r²SCAN's step, so they agree more than they otherwise would. r²SCAN relaxed a member in the DFT code, with plane waves and PAW, and any other functional is a single point on that structure, scaled to its own volume but for HSE06 and TASK. No segregation energy has been checked against a measurement."}, {"for": ["interstitial He, neutral"], "about": "Each energy is against a site far from the fault, and is negative where the fault binds the guest. r²SCAN relaxed a member in the DFT code, with plane waves and PAW, and any other functional is a single point on that structure, scaled to its own volume but for HSE06 and TASK. No segregation energy has been checked against a measurement."}], "members": [{"member": "interstitial H, at a charge of +1", "r2SCAN": -0.019, "HSE06": -0.024, "PBEsol": -0.014}, {"member": "interstitial He, neutral", "r2SCAN": 0.387, "HSE06": 0.372, "PBEsol": 0.332}, {"member": "interstitial Na, at a charge of +1", "r2SCAN": 0.288, "HSE06": 0.248, "PBEsol": 0.286}, {"member": "interstitial Cu, at a charge of +1", "r2SCAN": -0.107, "HSE06": -0.16, "PBEsol": -0.089}], "agreement": {"margin": 0.01, "all methods": {"on_each_member's_sign": {"agree": 4, "disagree": 0}, "on_each_pair's_order": {"agree": 6, "disagree": 0}}, "HSE06 against r2SCAN": {"on_each_member's_sign": {"agree": 4, "disagree": 0}, "on_each_pair's_order": {"agree": 6, "disagree": 0}, "mean_difference": -0.0283, "mean_absolute_difference_as_percent_of_the_mean_size": 14.1, "mean_absolute_difference_in_changes_between_members_as_percent_of_their_mean_size": 9.4}, "PBEsol against r2SCAN": {"on_each_member's_sign": {"agree": 4, "disagree": 0}, "on_each_pair's_order": {"agree": 6, "disagree": 0}, "mean_difference": -0.0085, "mean_absolute_difference_as_percent_of_the_mean_size": 10.0, "mean_absolute_difference_in_changes_between_members_as_percent_of_their_mean_size": 12.6}}}]}